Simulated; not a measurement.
{"series": "In in place of W at the dislocations of W", "what_changes": "the dislocation", "about": "These values are gathered from the members' own records, and the series may have further members that aren't given here. A pair of members is compared in the methods that have both. The methods disagree on it if two put it in opposite orders, each by more than any stated margin, and it's otherwise too close to tell if one is within that margin. Signs are counted likewise. A percentage is null where the mean size is within the margin. Agreement between methods doesn't show that they're right.", "quantities": [{"quantity": "the binding energy at the best place found, in eV (positive for attraction)", "methods_and_checks": ["Plane-wave PAW DFT, on periodic arrays of dislocations 1 to 4 nm apart. PBEsol relaxed the structures, or RPBE those of Fe, Co and Ni, and the other methods are single points. This kind of calculation narrowly missed its check against measurements. r²SCAN gave 9 of 13 bindings within a factor of 1.5 (median error 18%), while H in Al, N in Fe, O in Ta and Ag in Al were 36 to 70% too weak. Differences between like cases had 13 of 16 signs right, but a median error of 53%, where 50% was allowed. That covers only the hosts Al, Fe, Ni, Cu, Ag, Ta and W."], "members": [{"member": "1/2⟨111⟩ 71° mixed dislocation", "PBEsol": 1.16, "r²SCAN": 1.2, "RPBE": 1.18}, {"member": "1/2⟨111⟩ edge dislocation", "PBEsol": 1.5, "r²SCAN": 1.61, "RPBE": 1.55}, {"member": "1/2⟨111⟩ screw dislocation", "PBEsol": 0.75, "r²SCAN": 0.8, "RPBE": 0.74}, {"member": "⟨100⟩ edge dislocation", "PBEsol": 1.7, "r²SCAN": 1.7, "RPBE": 1.68}], "agreement": {"margin": 0.03, "all methods": {"on_each_member's_sign": {"agree": 4, "disagree": 0}, "on_each_pair's_order": {"agree": 6, "disagree": 0}}, "r²SCAN against PBEsol": {"on_each_member's_sign": {"agree": 4, "disagree": 0}, "on_each_pair's_order": {"agree": 6, "disagree": 0}, "mean_difference": 0.05, "mean_absolute_difference_as_percent_of_the_mean_size": 3.9, "mean_absolute_difference_in_changes_between_members_as_percent_of_their_mean_size": 10.7}, "RPBE against PBEsol": {"on_each_member's_sign": {"agree": 4, "disagree": 0}, "on_each_pair's_order": {"agree": 6, "disagree": 0}, "mean_difference": 0.01, "mean_absolute_difference_as_percent_of_the_mean_size": 2.0, "mean_absolute_difference_in_changes_between_members_as_percent_of_their_mean_size": 7.5}}}]}